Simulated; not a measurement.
{"property": "local vibrational modes of a defect", "host": "cubic BN", "formula": "BN", "defect": "C on a site of N paired with a vacancy of N", "symbol": "C_N–v_N", "charge": "+1", "space_group_of_the_host": "F-43m", "series": ["Local modes of C on a site of N paired with another defect, in cubic BN", "Local modes of C_N–v_N in cubic BN, by charge", "Local modes of C_N–v_N(+1) across hosts"], "method": "Every value is calculated by DFT, and not measured, in the plane-wave PAW program VASP 6.6.1, and is in the meta-GGA r²SCAN unless it's under another method's name. The cell has 96 sites, on the lattice of r²SCAN in our DFT code, with one mean-value k-point, a cutoff of 500 eV and the PAW files B_GW, C_GW_new and N_GW_new. Its charge has a uniform background, and its forces no correction for that. Each run began with a rough one in PBEsol, from neutral atoms, whose mismatch in charge can set off a BRMIX warning there. The form and spin that it starts from were the lowest at this charge in HSE06, in a search of many sites, shapes and spins in our DFT code, on an earlier build, in which this charge is stable for some Fermi levels. That leaves out states whose carrier spreads into the host's bands. Such a search misses a lower form in about 4% of cases. r²SCAN relaxed that start, and moved the light atom (C#1) by ±0.02 Å along three axes. The other force constants began as the perfect supercell's in r²SCAN, with guessed springs for new bonds. Those that a local mode needs were then calculated, by further moves along it, until at least 95% of it lay along calculated moves. That analysis is by our own code. To compare methods, the screened hybrid HSE06 and the GGAs PBEsol and RPBE were each set to relax the defect in that cell, and to move it there along the highest of those modes, up to three (only the highest of a degenerate set), allowing for a small change in their shape. All keep that one lattice. Each method's own would change its values. There is no dispersion term, spin–orbit coupling, temperature or zero-point expansion of the lattice.", "lab_check": "For modes of heavier atoms, r²SCAN passed a check against 45 measured lines in semiconductors, with none in an oxide. It found no mode for one. Its harmonic values of the rest were 2.0% off on average and 9% at worst, and its changes between defects in one host were 8% off, with the right sign in 269 of the 270 that were over 3%. HSE06 was about 2% off, and PBEsol and RPBE 3 to 4% too low. Over both H and heavier atoms, 45 isotope shifts were 4.6% off. Most of the measured lines were read in abstracts, reviews and tables, and no mode in a gap of the host's bands was among them.", "known_error": "In 95 defects in oxides, nitrides and other crystals with wide gaps, a cell of about twice this size changed local modes by 0.5% on average and 2.6% at most, but for one that relaxed otherwise. A 2×2×2 k-mesh changed those of about 120 defects by 0.2% on average and 3% at most. Harder PAW files at 950 eV changed 115 defects' modes by 0.5% on average and 7% at most. Moving every atom changed three defects' by at most 0.2%. A mode near a band's edge can count as local in one cell and not in another, and one can be missed if it's weakly localised, above all in a gap, or if it lies mostly on a displaced neighbour. Under 1,000 cm⁻¹ HSE06's values, which come from its forces, are now and then rough. ", "definitions": "A local mode here lies outside the perfect crystal's phonon bands (over 1% above their top, or in a gap and 2.5% clear of them), and has at least 30% of its kinetic energy on the light atoms and their neighbours. The defect's other atoms may have modes of their own, which are given apart, and only where they were calculated and lie over 2% above the bands. The point group is that of the atoms within about 3 Å of the defect, to 0.05 Å. Modes that it makes degenerate are given as one, at their mean, since the cell's shape and its k-points can split them, and can lower the point group too. Wavenumbers are harmonic unless they're called anharmonic, and are for each element's commonest isotope. Whether a mode shows in infrared absorption or Raman scattering isn't calculated. A light atom's force constants and own wavenumbers are with every other atom held, along its three principal axes, and aren't lines of a spectrum. Its quartiles are those of the wavenumbers among which its kinetic energy along that axis is shared once all atoms move. Inside the host's bands these are rough, since they rest mostly on the perfect crystal's force constants, and are no sharp lines. A small v is a vacancy.", "structure_in_r²SCAN": {"shape": "One C lies on a 4-fold site of N, with 4 B at 1.49 to 1.61 Å. A 4-fold site of N is empty, 2.51 Å from the C.", "point_group": "Cs", "atoms_Å": {"C#1": "0.000 0.000 0.000", "B#2": "0.723 -0.728 1.082", "B#3": "-0.936 -0.882 -0.870", "B#4": "0.876 0.938 -0.876", "B#5": "-0.925 0.930 0.928"}, "largest_force_left_eV/Å": 0.007}, "electrons_in_r²SCAN": {"net_spin_μB": 1, "least_gap_within_one_spin_at_the_k_point_eV": 2.05, "energies_of_other_net_spins_above_it_unrelaxed_eV": {"3 μB": 4.6}}, "top_of_the_host's_phonon_bands_in_r²SCAN": "1312 cm⁻¹, from the force constants of a perfect cell of 216 sites. Those lack the long-range field of the longest longitudinal optical waves, which may lie higher, or in a gap. Without that field a gap among the optical bands can also close, and a mode in it then isn't listed.", "local_modes": [{"r²SCAN_wavenumber_cm⁻¹": 1351, "degeneracy": 1, "lies": "3% above the host's phonon bands, but so near them that the longest longitudinal optical waves, which the cell lacks, may reach it", "motion": "It mainly stretches B#2–C#1.", "shares_of_its_kinetic_energy": {"C#1": 0.42, "B#2": 0.37, "B#3": 0.02}, "moves_for_a_longest_of_1": {"C#1": "-0.35 0.34 -0.87", "B#2": "0.39 -0.38 0.82", "B#3": "0.11 0.04 0.20", "B#4": "-0.03 -0.10 0.19", "B#5": "-0.01 0.02 0.14"}, "changes_of_bonds_with_those_moves": {"C#1–B#2": 1.94, "C#1–B#3": -0.71, "C#1–B#4": -0.68, "C#1–B#5": 0.2}, "direction_of_C#1's_move": "25° from a ⟨111⟩ direction", "isotopes_in_r²SCAN": [{"change": "¹³C in place of ¹²C at C#1", "wavenumber_cm⁻¹": 1330, "shift_cm⁻¹": -20.6}, {"change": "¹⁰B in place of ¹¹B at B#2", "wavenumber_cm⁻¹": 1378, "shift_cm⁻¹": 26.5}], "by_method_cm⁻¹": {"r²SCAN": 1351, "HSE06": 1364, "PBEsol": 1331, "RPBE": 1343}, "methods'_range_as_%_of_their_mean": 2.4}], "light_atoms_in_r²SCAN": [{"atom": "C#1", "neighbours_Å": {"B#2": 1.491, "B#3": 1.552, "B#4": 1.554, "B#5": 1.607}, "principal_axes": [{"axis": "-0.31 0.29 -0.91", "force_constant_eV/Å²": 52.1, "own_wavenumber_cm⁻¹": 1087, "quartiles_cm⁻¹": [700, 1190, 1350]}, {"axis": "0.71 0.71 -0.01", "force_constant_eV/Å²": 46.0, "own_wavenumber_cm⁻¹": 1021, "quartiles_cm⁻¹": [700, 1140, 1240]}, {"axis": "0.64 -0.65 -0.42", "force_constant_eV/Å²": 31.1, "own_wavenumber_cm⁻¹": 839, "quartiles_cm⁻¹": [610, 850, 1010]}]}], "bonds_by_method_Å": {"C#1–B#2": {"r²SCAN": 1.491, "HSE06": 1.493, "PBEsol": 1.495, "RPBE": 1.493}}, "host_crystal": {"primitive_cell_Å": ["1.8049 -1.8049 0.0000", "-1.8049 0.0000 -1.8049", "1.8049 1.8049 0.0000"], "supercell_matrices": {"96 sites": [[2, -2, 0], [4, 3, 3], [-2, 1, 3]]}}, "run_times": ["r²SCAN relaxation, force constants and local modes, in VASP, in the small cell (95 atoms): 1,055 s on 16 vCPUs (Intel Xeon).", "HSE06 relaxation and displacements, in VASP, in the small cell (95 atoms): 1,006 s on 32 vCPUs (Intel Xeon).", "PBEsol relaxation and displacements, in VASP, in the small cell (95 atoms): 178 s on 16 vCPUs (AMD EPYC).", "RPBE relaxation and displacements, in VASP, in the small cell (95 atoms): 237 s on 16 vCPUs (Intel Xeon).", "r²SCAN single point at another spin, in VASP, in the small cell (95 atoms): 226 s on 16 vCPUs (AMD EPYC)."]}